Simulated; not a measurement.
{"formula": "Ba3As2P4O16", "space_group": "C2/c", "property": "effective masses", "method": {"name": "r²SCAN without spin–orbit coupling or phonons, as the bare bands' conductivity masses, averaged over each edge's carriers at 300 K", "program": "The DFT code and BoltzTraP2 26.3.1"}, "notes": ["A carrier's mass is the harmonic mean over directions.", "The distance to the next band is the least at one k-point, among the states within 0.1 eV of the edge.", "Values are capped at 50 mₑ. A heavier mass is only rough, and the interpolation's noise can make it far too light.", "Coordinates of k are in the reciprocal axes of the conventional cell.", "The remaining notes are on the crystal's structure and ground state.", "The gap in r²SCAN is typically 20 to 30% too narrow, by our tests."], "caution": "Some of these results are doubtful; see the notes after them.", "structure": {"cell": {"a": 20.761, "b": 8.51, "c": 8.934, "beta": 107.73}, "sites": [["Ba", "4e", 0, 0.0321, 0.25], ["Ba", "8f", 0.2125, 0.0695, 0.7742], ["As", "8f", 0.0946, 0.4818, 0.6779], ["P", "8f", 0.1185, 0.2011, 0.0099], ["P", "8f", 0.1413, 0.3057, 0.4436], ["O", "8f", 0.0657, 0.2972, 0.3834], ["O", "8f", 0.0838, 0.07, 0.072], ["O", "8f", 0.0844, 0.3641, 0.0389], ["O", "8f", 0.1027, 0.1924, 0.8319], ["O", "8f", 0.163, 0.381, 0.6169], ["O", "8f", 0.1647, 0.4337, 0.339], ["O", "8f", 0.1823, 0.1588, 0.4561], ["O", "8f", 0.1945, 0.2054, 0.0928]], "relaxed_in": "r²SCAN", "starting_structure": "a guess, made by putting other elements into another crystal's structure, and relaxing or resizing it with learned potentials"}, "values": {"electron_mass_mₑ": 8.9, "electron_masses_by_direction_mₑ": {"at 2° from c": 3.3, "along b": "over 50", "at 2° from the normal to the bc plane": "over 50"}, "electron_density_of_states_mass_mₑ": 8.6, "effective_density_of_conduction_states_at_300_K_per_cm3": 6.3e+20, "conduction_bottom_at": "near k = (1, 0.4, 0)", "distance_to_the_next_conduction_band_eV": 0.04, "hole_mass_mₑ": 15, "hole_masses_by_direction_mₑ": {"at 16° from a": 7.3, "along b": 28, "at 16° from the normal to the ab plane": 32}, "hole_density_of_states_mass_mₑ": 16, "effective_density_of_valence_states_at_300_K_per_cm3": 1.5e+21, "valence_top_at": "near k = (0.24, 0, 0.44)", "distance_to_the_next_valence_band_eV": 0.0}, "ground_state": {"method": "r²SCAN", "program": "dft", "energy_above_hull_meV_per_atom": 0, "magnetic_order": "none"}, "notes_on_the_results": {"notes": ["The conduction band comes within 0.02 eV of its bottom at the zone-boundary point k = (0.5, 0.5, 0) too.", "Electrons, whose edge lies at a point near k = (1, 0.4, 0): 3.32 mₑ at 2° from c, 51 along b and 66 at 2° from the normal to the bc plane, with a harmonic mean of 8.94. Their band comes within 0.02 eV of that edge at the zone-boundary point k = (0.5, 0.5, 0), where the gap counts as direct. Their density-of-states mass, with all bands and valleys, is 8.60 mₑ. At the edge's own wavevector, the next band lies 0.12 eV higher. Among the states within 0.1 eV of the edge, that vertical distance falls to about 0.04 eV.", "The valence band comes within 0.02 eV of its top at the zone-boundary point k = (0.5, 0.5, 0) too."], "on_the_method": {"known_error": "We have no test on bands as narrow as its electrons' and holes', whose masses depend strongly on the functional, and whose real carriers often hop as small polarons."}}, "run_times": {"this_property": ["r²SCAN single point with band energies, 6 runs (50 atoms, 15 k-points): from 12 s (bands at 2 k-points) to 2.0 min (bands at 320 k-points) on 16 vCPUs (AMD EPYC), summing to 7.5 min.", "BoltzTraP2, band interpolation and Boltzmann transport (50 atoms, 14 bands, 433 irreducible k-points): 6 s on 4 vCPUs (AMD EPYC).", "Together these used 2.0 vCPU-hours."]}}